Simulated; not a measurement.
{"property": "ideal strength in uniaxial strain", "host": "C", "host_structure": "diamond-cubic", "load": "uniaxial strain normal to (1 0 0)", "series": ["Ideal strengths of diamond-cubic C", "The ideal strength of diamond-cubic crystals in uniaxial strain normal to (1 0 0)"], "definition": "The crystal is stretched along z, the normal to (1 0 0), with that plane's lattice held, as in a film on a rigid substrate. Its atoms relax, and its planes may slide. The x axis is along [0 1 0]. The ideal strength is the first peak of the true stress against the engineering strain, along a path that keeps the cell's periodicity and the symmetry that the load leaves. It is an upper bound for a crystal with no defects, and real ones usually fail far below it.", "method": "r²SCAN, PBEsol and RPBE each relaxed the crystal and followed its own path, in VASP 6.6.1 (a patched build), in a cell of 2 atoms with 21,952 k-points and Gaussian smearing of 0.1 eV. All values are from plane waves to 600 eV and the PAW dataset C_GW_new. Stresses were corrected for the basis's Pulay stress. An optimiser of ours relaxed whatever the load's symmetry leaves free, until what was left should change the stress by about 1% or 0.02 GPa, though a point, even the peak, can be some 6% high where the crystal is about to give way. A fall of under 2% or 0.03 GPa isn't counted as a peak. The peak is the highest calculated point, so its strain can be off by half a step, and its stress can be about 2% low. HSE06 is a single point at r²SCAN's peak, on 512 k-points. Its stress is the slope of its energy along that path, with r²SCAN's change to the finer mesh added, so it only estimates its own peak. The runs had no spin, and at the highest stress a start from parallel moments found no lower state. r²SCAN's path was tested near its highest stress, and further back if it was unstable there. The test took the phonons by finite displacements (Phonopy), at the 16 wavevectors of a supercell of 32 atoms with 216 k-points, and long waves in every direction from the elastic constants under that stress. It misses instabilities at other wavevectors, and any that has healed by that strain. Wavevectors are in the conventional cell's reciprocal vectors. Gaps are those on the k-mesh. There is no spin–orbit coupling, zero-point motion or temperature.", "known_errors": "Values of this sort haven't been checked against measurements. In a sample of cases, a finer k-mesh with less smearing moved most peaks by under 1%, but several metals' by up to 7%. Where a curve pauses, the mesh can also decide whether that pause counts as the first peak, and so change the value severalfold. Single points in a second code, our DFT code, on the same structures gave most peak stresses within 2%, and all over 1 GPa within 6%. Where PBEsol's peak was estimated in the same way as HSE06's, as a test, it missed that functional's own by 1% at the median, but by over 10% in a few cases.", "peak_stress_GPa": {"r2SCAN": 235.1, "PBEsol": 228.0, "RPBE": 214.6, "HSE06": 254.3}, "agreement": "The methods span 39.7 GPa, or 17% of their mean size.", "strain_at_the_peak_percent": {"r2SCAN": 39.0, "PBEsol": 39.0, "RPBE": 39.0}, "how_the_path_ends": {"r2SCAN, PBEsol and RPBE": "The stress passes through a smooth peak."}, "earlier_instability": "In r²SCAN the path becomes unstable at about 31.7% strain and 222.6 GPa, which is 95% of its highest stress, by a long elastic wave that runs along about (1, 0, 0) in x, y and z and moves the atoms along (0, 0, 1). Beyond that the crystal would leave this path. It may fail there, or turn into a less symmetric form that carries more, which wasn't followed.", "peak_stress_over_modulus_under_this_load_r2SCAN": 0.211, "unstrained_crystal": {"space_group": "Fd-3m (227)", "conventional_cell_to_which_the_indices_refer": {"r2SCAN": {"a_ang": 3.558}, "PBEsol": {"a_ang": 3.554}, "RPBE": {"a_ang": 3.588}}, "modulus_under_this_load_from_the_elastic_constants_r2SCAN_GPa": 1116, "the_same_from_a_parabola_through_the_path's_first_three_points_r2SCAN_GPa": 1116, "structure_r2SCAN": {"cell_ang": [[1.779, 1.779, 0.0], [0.0, 1.779, 1.779], [1.779, 0.0, 1.779]], "atoms_ang": ["C 0.000 0.000 0.000", "C 0.890 0.890 0.890"]}}, "path_r2SCAN": {"columns": ["strain_percent", "stress_GPa", "energy_meV_per_atom", "volume_change_percent", "the_C–C_bond_that_stretches_most_ang", "gap_eV"], "rows": ["0.0 | -0.04 | 0.0 | 0.0 | 1.541 | 4.36", "1.2 | 13.1 | 2.7 | 1.2 | 1.547 | 4.17", "3.0 | 32.1 | 17.0 | 3.0 | 1.556 | 3.9", "6.0 | 61.7 | 66.5 | 6.0 | 1.572 | 3.47", "9.0 | 88.8 | 145.9 | 9.0 | 1.588 | 3.07", "12.0 | 113.5 | 252.6 | 12.0 | 1.605 | 2.69", "15.0 | 135.9 | 384.2 | 15.0 | 1.622 | 2.34", "18.0 | 156.2 | 538.2 | 18.0 | 1.639 | 2.01", "21.0 | 174.3 | 712.5 | 21.0 | 1.656 | 1.69", "24.0 | 190.4 | 904.8 | 24.0 | 1.673 | 1.39", "27.0 | 204.5 | 1113.1 | 27.0 | 1.691 | 1.1", "30.0 | 216.7 | 1335.1 | 30.0 | 1.709 | 0.82", "33.0 | 227.0 | 1569.1 | 33.0 | 1.727 | 0.33", "36.0 | 234.2 | 1812.7 | 36.0 | 1.745 | 0.0", "39.0 | 235.1 | 2060.6 | 39.0 | 1.764 | 0.0", "42.0 | 232.5 | 2307.4 | 42.0 | 1.783 | 0.0", "45.0 | 225.3 | 2549.0 | 45.0 | 1.802 | 0.0"]}, "tests_of_stability_r2SCAN": {"columns": ["strain_percent", "lowest_phonon", "stiffness_of_the_softest_long_wave_GPa"], "rows": ["21.0 | 15.44 THz at q = (0, 0.5, -0.5) | 173.2", "30.0 | 8.43 THz at q = (0, 1, 0) | 26.2", "33.0 | 4.53i THz at q = (0, 1, 0) | -19.2"]}, "path_PBEsol_strain_percent_and_stress_GPa": "0.0 0.0; 1.2 12.7; 3.0 30.9; 6.0 59.4; 9.0 85.5; 12.0 109.3; 15.0 131.0; 18.0 150.6; 21.0 168.2; 24.0 183.8; 27.0 197.6; 30.0 209.6; 33.0 219.9; 36.0 227.0; 39.0 228.0; 42.0 225.5; 45.0 218.7", "path_RPBE_strain_percent_and_stress_GPa": "0.0 0.01; 1.2 12.2; 3.0 29.7; 6.0 56.9; 9.0 81.9; 12.0 104.6; 15.0 125.2; 18.0 143.8; 21.0 160.3; 24.0 175.0; 27.0 187.8; 30.0 198.8; 33.0 208.1; 36.0 214.2; 39.0 214.6; 42.0 211.6; 45.0 204.5", "at_the_highest_stress_r2SCAN": {"space_group": "I4_1/amd (141)", "stresses_xx_yy_zz_yz_xz_xy_GPa_tension_positive": [-20.9, -20.9, 235.1, 0.0, 0.0, 0.0], "bonds_in_the_cell_with_their_lengths_unstrained_and_here_ang": ["4 C–C: 1.54 to 1.76"], "structure": {"cell_ang": [[1.779, 1.779, 0.0], [0.0, 1.779, 2.473], [1.779, 0.0, 2.473]], "atoms_ang": ["C 0.000 0.000 0.000", "C 0.890 0.890 1.237"]}}, "gaps_there_on_HSE06's_mesh_eV": {"HSE06": 0.18, "r2SCAN": 0.0}, "run_times": ["r²SCAN relaxation of the crystal, in VASP (2 atoms): 60 s on 16 vCPUs (AMD EPYC).", "r²SCAN relaxations along the path, in VASP (2 atoms): 301 s on 16 vCPUs (AMD EPYC).", "r²SCAN single point at the peak, and a trial of moments, in VASP (2 atoms): 119 s on 16 vCPUs (AMD EPYC).", "HSE06 single point at the peak, in VASP (2 atoms): 141 s on 32 vCPUs (AMD EPYC).", "r²SCAN single point at the peak, in VASP (2 atoms): 10 s on 16 vCPUs (AMD EPYC).", "r²SCAN phonons and stiffness of the unstrained crystal, in VASP (32 atoms): 606 s on 32 vCPUs (AMD EPYC).", "r²SCAN phonons and stiffness of the strained crystal, in VASP, 3 runs (32 atoms): 411 to 567 s each on 32 vCPUs (AMD EPYC, Intel Xeon).", "PBEsol relaxation of the crystal, in VASP (2 atoms): 18 s on 16 vCPUs (AMD EPYC).", "PBEsol relaxations along the path, in VASP (2 atoms): 187 s on 16 vCPUs (AMD EPYC).", "RPBE relaxation of the crystal, in VASP (2 atoms): 20 s on 16 vCPUs (AMD EPYC).", "RPBE relaxations along the path, in VASP (2 atoms): 218 s on 16 vCPUs (AMD EPYC)."]}